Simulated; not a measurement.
{"material": "Pnma Sb₂S₃(100) on P4/nmm PrOBr(001)", "family": "junctions of semiconductors and insulators", "design": {"substrate": "PrOBr", "film": "Sb2S3", "fit": 1}, "method": "One abrupt interface between two stoichiometric slabs in vacuum, at 0 K, with the film strained to the substrate. Indices are on the axes of each space group's standard setting. Each crystal was relaxed beforehand in r²SCAN+rVV10 in VASP. The learned potential PET-MAD ranked its faces and endings, and with D3 chose the arrangement, and but for magnetic metals and some other magnets set the film's thinning and inner displacements and each slab's far face, which DFT holds as they are. r²SCAN+rVV10 in our DFT code (PAW, 480 eV, dipole correction) relaxed up to 6 Å on each side of the interface, and the same atoms of each slab alone, for up to three pairs of endings. The values are those of the pair with the highest work of separation less the cost of its two cuts, which is the potential's less what the bare slabs gain in DFT. Band edges are those of the unstrained bulk crystals in HSE06, plus any spin–orbit shift from r²SCAN in VASP, lined up by the atoms' potentials in each slab's middle, and followed to the interface along any field there.", "check_against_measurements": {"summary": "The valence offsets were compared with published measurements on 103 pairs, whatever face was measured, and the conduction offsets on 40, many of them derived from measured gaps. They were 0.91 and 0.93 eV off (root mean square). Half of the valence offsets were within 0.38 eV, but 19 missed by over 1 eV, and the worst by 3.9 eV. Sorted afterwards, those with a face that is said to be made neutral by a partly filled plane, or with a warning of a field, did no better than predicting no change, and those with a gap of over 6 eV were about 1.2 eV off. The work and the dipole are unchecked. About a fifth of the library was added after this comparison: most of its magnets, ordered alloys and semimetals, every crystal of over 24 atoms, and those with Pr, Nd or a noble gas.", "properties": {"valence offset": {"bar": "missed, with a mean error in a change of 0.92 eV, against a bar of 0.35 and 1.76 for predicting no change", "least_change_taken_as_resolved": "0.95 eV"}, "conduction offset": {"bar": "missed, with a mean error in a change of 0.70 eV, against a bar of 0.35 and 1.42 for predicting no change", "least_change_taken_as_resolved": "0.95 eV"}}}, "warnings": ["The 4f electrons of Pr are held in the core, as for a trivalent atom, by pslibrary's PAW files with an added f projector that was set by agreement with VASP.", "In real PrOBr, 4f levels can lie inside this gap, which may then be narrower by over 1 eV, with a higher valence edge, and neither code has them.", "Nothing tests how far the two crystals would react in time, or whether this interface could be grown. Other faces, endings or oxygen contents can give very different values."], "substrate": {"formula": "PrOBr", "space_group": "P4/nmm", "lattice_lengths_A": [4.102, 4.102, 7.367], "face": "(001)", "cells_in_the_ending": 1, "outer_planes_before_relaxing": "Br, Pr at 1.5 Å, O₂ at 2.7 Å", "on_the_relaxed_bare_face": "each element's outermost atom lies at a depth of 0.0 Å for Br, 1.6 Å for Pr and 2.8 Å for O", "hse06_gap_eV": 5.38, "r2scan_rvv10_gap_without_spin_orbit_coupling_eV": 4.8, "spin_orbit_coupling_included": true, "bare_ionisation_energy_eV": 7.69, "bare_electron_affinity_eV": 2.32}, "film": {"formula": "Sb2S3", "space_group": "Pnma", "lattice_lengths_A": [11.443, 3.839, 11.22], "face": "(100)", "cells_in_the_ending": 1, "outer_planes_before_relaxing": "S, SbS at 0.8 Å, SbS at 1.9 Å, SbS at 2.8 Å", "on_the_relaxed_bare_face": "each element's outermost atom lies at a depth of 0.0 Å for S and 0.7 Å for Sb", "note": "The lattice lengths are the unstrained crystal's, and the bare levels the strained film's.", "hse06_gap_eV": 1.78, "r2scan_rvv10_gap_without_spin_orbit_coupling_eV": 1.47, "spin_orbit_coupling_included": true, "bare_ionisation_energy_eV": 5.81, "bare_electron_affinity_eV": 4.02}, "fit": "3 cells of Sb₂S₃(100) on 8 of PrOBr(001), with [010] along [110], in 134.6 Å² and 264 atoms; the film is strained by +3.4% and +0.8% in the plane and −1.2% along its normal", "values": {"valence_offset_eV": 1.91, "conduction_offset_eV": -1.69, "work_of_separation_J_per_m2": 0.17, "shortest_distance_across_A": 3.35, "interface_dipole_eV": 0.02, "alignment": "straddling (type I), with the lower conduction edge in Sb₂S₃ and the higher valence edge in Sb₂S₃"}, "standard_errors": {}, "definitions": {"valence_offset_eV": "The film's valence edge less the substrate's.", "conduction_offset_eV": "The film's conduction edge less the substrate's.", "work_of_separation_J_per_m2": "The energy to part the interface into two relaxed slabs, with the film still strained.", "shortest_distance_across_A": "The shortest distance between an atom of the substrate and one of the film.", "interface_dipole_eV": "How far joining raises the film's levels against the substrate's, from where a common vacuum level puts them."}, "search": ["the learned potential PET-MAD, with D3's dispersion, relaxed 32 placings, and has a work of separation of 0.19 J/m² for this one", "PrOBr ends, before relaxing and in one cell of its face, in Br, Pr at 1.5 Å, O₂ at 2.7 Å", "Sb₂S₃ ends, before relaxing and in one cell of its face, in S, SbS at 0.8 Å, SbS at 1.9 Å, SbS at 2.8 Å", "the potential has no spin, and was given La in place of Pr"], "other_endings": [], "bonding": "shortest distance across 3.35 Å (S–Br, the film's atom first); contacts within 1.17 times their covalent radii and 0.7 Å of both atoms' shortest: none", "structure": {"cell_A": [[8.205, 8.205, 0.0], [-8.205, 8.205, 0.0], [0.0, 0.0, 60.48]], "symbols": "Br Pr O O Pr Br Br Pr O O Pr Br Br Pr O O Pr Br Br Pr O O Pr Br Br Pr O O Pr Br Br Pr O O Pr Br Br Pr O O Pr Br Br Pr O O Pr Br Br Pr O O Pr Br Br Pr O O Pr Br Br Pr O O Pr Br Br Pr O O Pr Br Br Pr O O Pr Br Br Pr O O Pr Br Br Pr O O Pr Br Br Pr O O Pr Br Br Pr O O Pr Br Br Pr O O Pr Br Br Pr O O Pr Br Br Pr O O Pr Br Br Pr O O Pr Br Br Pr O O Pr Br Br Pr O O Pr Br Br Pr O O Pr Br S Sb S S Sb Sb S S Sb S S Sb S S Sb Sb S S Sb S S Sb S S Sb Sb S S Sb S S Sb S S Sb Sb S S Sb S S Sb S S Sb Sb S S Sb S S Sb S S Sb Sb S S Sb S S Sb S S Sb Sb S S Sb S S Sb S S Sb Sb S S Sb S S Sb S S Sb Sb S S Sb S S Sb S S Sb Sb S S Sb S S Sb S S Sb Sb S S Sb S S Sb S S Sb Sb S S Sb S", "substrate_atoms": 144, "positions_from_the_learned_potential_A": [[-2.05, 4.1, 7.91], [-4.1, 6.15, 9.51], [-4.1, 4.1, 10.73], [-2.05, 6.15, 10.73], [-2.05, 4.1, 11.95], [-4.1, 6.15, 13.46], [-2.05, 4.1, 15.47], [-4.1, 6.15, 16.96], [-4.1, 4.1, 18.15], [-2.05, 6.15, 18.15], [-2.05, 4.1, 19.33], [-4.1, 6.15, 20.82], [-2.05, 4.1, 22.84], [-4.11, 6.15, 24.34], [4.1, 12.31, 25.57], [-2.05, 6.15, 25.57], [-2.06, 4.11, 26.76], [-4.09, 6.12, 28.43], [-2.05, 8.21, 7.91], [-4.1, 10.25, 9.51], [-4.1, 8.21, 10.73], [-2.05, 10.26, 10.73], [-2.05, 8.21, 11.95], [-4.1, 10.26, 13.46], [-2.05, 8.2, 15.47], [-4.1, 10.26, 16.96], [-4.1, 8.2, 18.15], [-2.05, 10.26, 18.15], [-2.05, 8.2, 19.33], [-4.1, 10.26, 20.82], [-2.05, 8.2, 22.84], [-4.1, 10.25, 24.36], [-4.1, 8.19, 25.57], [-2.03, 10.26, 25.57], [-2.04, 8.2, 26.78], [-4.02, 10.17, 28.32], [-6.15, 8.21, 7.91], [0.0, 2.05, 9.51], [-8.2, 8.21, 10.73], [-6.15, 10.26, 10.73], [-6.15, 8.21, 11.95], [0.0, 2.05, 13.46], [-6.15, 8.2, 15.47], [0.0, 2.05, 16.96], [0.0, 0.0, 18.15], [2.05, 2.05, 18.15], [-6.15, 8.2, 19.33], [0.0, 2.05, 20.82], [-6.15, 8.2, 22.84], [0.01, 2.05, 24.35], [-8.2, 8.21, 25.57], [-6.14, 10.25, 25.58], [-6.14, 8.2, 26.8], [-0.02, 2.13, 28.27], [2.05, 4.1, 7.91], [0.0, 6.15, 9.51], [0.01, 4.1, 10.73], [2.06, 6.15, 10.73], [2.05, 4.1, 11.95], [0.0, 6.15, 13.46], [2.05, 4.1, 15.47], [0.0, 6.15, 16.96], [0.0, 4.1, 18.15], [2.05, 6.15, 18.15], [2.05, 4.1, 19.33], [0.0, 6.15, 20.82], [2.05, 4.1, 22.84], [0.0, 6.15, 24.33], [0.01, 4.11, 25.56], [2.04, 6.15, 25.55], [2.05, 4.1, 26.78], [-0.0, 6.15, 28.44], [2.05, 8.21, 7.91], [0.0, 10.25, 9.51], [0.01, 8.21, 10.73], [2.06, 10.26, 10.73], [2.05, 8.21, 11.95], [-0.0, 10.26, 13.46], [2.05, 8.2, 15.47], [-0.0, 10.26, 16.96], [0.0, 8.2, 18.15], [2.05, 10.26, 18.15], [2.05, 8.2, 19.33], [-0.0, 10.26, 20.82], [2.05, 8.2, 22.84], [-0.0, 10.26, 24.34], [0.0, 8.2, 25.57], [2.05, 10.26, 25.57], [2.04, 8.21, 26.76], [0.03, 10.25, 28.42], [2.05, 12.31, 7.91], [0.0, 14.36, 9.51], [0.01, 12.31, 10.73], [-6.15, 6.15, 10.73], [2.05, 12.31, 11.95], [0.0, 14.36, 13.46], [2.05, 12.31, 15.47], [0.0, 14.36, 16.96], [0.0, 12.31, 18.15], [2.05, 14.36, 18.15], [2.05, 12.31, 19.33], [0.0, 14.36, 20.82], [2.05, 12.31, 22.84], [-0.0, 14.36, 24.36], [0.0, 12.3, 25.57], [-6.14, 6.15, 25.57], [2.05, 12.31, 26.78], [-0.0, 14.36, 28.33], [-2.05, 12.31, 7.91], [4.11, 6.15, 9.51], [-4.1, 12.31, 10.73], [-2.05, 14.36, 10.73], [-2.05, 12.31, 11.95], [4.1, 6.15, 13.46], [-2.05, 12.31, 15.47], [4.1, 6.15, 16.96], [4.1, 4.1, 18.15], [6.15, 6.15, 18.15], [-2.05, 12.31, 19.33], [4.1, 6.15, 20.82], [-2.05, 12.31, 22.84], [4.1, 6.15, 24.35], [-4.1, 12.3, 25.58], [-2.05, 14.36, 25.57], [-2.04, 12.3, 26.8], [4.01, 6.19, 28.27], [6.15, 8.21, 7.91], [4.11, 10.25, 9.51], [4.11, 8.21, 10.73], [-2.05, 2.05, 10.73], [6.15, 8.21, 11.95], [4.1, 10.26, 13.46], [6.15, 8.2, 15.47], [4.1, 10.26, 16.96], [4.1, 8.2, 18.15], [-2.05, 2.05, 18.15], [6.15, 8.2, 19.33], [4.1, 10.26, 20.82], [6.15, 8.2, 22.84], [4.1, 10.26, 24.33], [4.1, 8.22, 25.56], [6.15, 10.26, 25.56], [6.15, 8.21, 26.77], [4.11, 10.25, 28.43], [-2.76, 6.02, 52.57], [-5.33, 5.84, 51.91], [-2.08, 2.6, 51.86], [-5.28, 8.53, 50.85], [-1.51, 4.77, 50.72], [-0.06, 0.58, 49.96], [-4.72, 5.24, 49.64], [0.36, 2.9, 48.96], [-4.58, 7.83, 48.61], [-7.21, 7.73, 47.96], [-1.69, 4.95, 46.95], [-1.81, 2.35, 46.31], [-5.07, 5.58, 46.04], [0.82, 2.44, 45.24], [-2.81, 6.06, 45.0], [-7.07, 7.61, 44.29], [-2.49, 3.02, 44.05], [-4.8, 8.08, 43.25], [0.12, 3.11, 42.98], [0.03, 0.51, 42.33], [-2.72, 5.98, 41.28], [-5.35, 5.84, 40.64], [-2.07, 2.62, 40.37], [-5.23, 8.49, 39.58], [-1.59, 4.88, 39.32], [-0.07, 0.58, 38.62], [-4.66, 5.18, 38.38], [0.4, 2.85, 37.58], [-4.54, 7.83, 37.31], [-7.16, 7.69, 36.65], [-1.75, 5.05, 35.63], [-1.86, 2.38, 35.02], [-5.08, 5.64, 34.64], [0.74, 2.51, 33.99], [-2.8, 6.06, 33.62], [-6.95, 7.49, 32.98], [-2.57, 3.07, 32.78], [-4.86, 8.1, 31.68], [0.11, 3.13, 31.72], [-0.02, 0.49, 31.14], [2.71, 11.49, 52.57], [0.14, 11.31, 51.91], [3.39, 8.07, 51.86], [0.19, 14.0, 50.85], [3.96, 10.24, 50.72], [5.41, 6.05, 49.96], [0.75, 10.71, 49.64], [5.83, 8.37, 48.96], [0.88, 13.3, 48.61], [-1.74, 13.2, 47.96], [3.78, 10.42, 46.95], [3.66, 7.82, 46.31], [0.4, 11.05, 46.04], [6.29, 7.91, 45.24], [2.66, 11.53, 45.0], [-1.6, 13.08, 44.29], [2.98, 8.49, 44.05], [0.67, 13.55, 43.25], [5.59, 8.58, 42.98], [5.5, 5.98, 42.33], [2.75, 11.45, 41.28], [0.12, 11.31, 40.64], [3.4, 8.09, 40.37], [0.24, 13.96, 39.58], [3.88, 10.35, 39.32], [5.4, 6.05, 38.62], [0.81, 10.65, 38.38], [5.87, 8.32, 37.58], [0.93, 13.3, 37.31], [-1.69, 13.16, 36.65], [3.71, 10.49, 35.67], [3.6, 7.85, 35.03], [0.36, 11.07, 34.65], [6.21, 7.99, 34.04], [2.7, 11.5, 33.64], [-1.49, 12.94, 32.99], [2.91, 8.57, 32.79], [0.68, 13.51, 31.86], [5.64, 8.54, 31.74], [5.52, 6.0, 31.16], [-0.03, 8.75, 52.57], [-2.59, 8.57, 51.91], [0.66, 5.34, 51.86], [-2.54, 11.27, 50.85], [1.23, 7.5, 50.72], [2.68, 3.31, 49.96], [-1.98, 7.97, 49.64], [3.09, 5.63, 48.96], [-1.85, 10.56, 48.61], [-4.48, 10.47, 47.96], [1.04, 7.69, 46.95], [0.93, 5.08, 46.31], [-2.33, 8.32, 46.04], [3.55, 5.18, 45.24], [-0.07, 8.79, 45.0], [-4.33, 10.35, 44.29], [0.25, 5.76, 44.05], [-2.07, 10.82, 43.25], [2.86, 5.84, 42.98], [2.76, 3.25, 42.33], [0.02, 8.71, 41.28], [-2.62, 8.58, 40.64], [0.67, 5.36, 40.37], [-2.49, 11.23, 39.58], [1.14, 7.62, 39.32], [2.67, 3.32, 38.62], [-1.92, 7.92, 38.38], [3.13, 5.59, 37.58], [-1.8, 10.57, 37.31], [-4.43, 10.42, 36.65], [0.95, 7.73, 35.64], [0.88, 5.1, 35.01], [-2.41, 8.41, 34.59], [3.48, 5.26, 34.0], [-0.06, 8.79, 33.63], [-4.24, 10.24, 32.85], [0.22, 5.78, 32.73], [-2.09, 10.84, 31.7], [2.86, 5.87, 31.72], [2.64, 3.36, 31.03]], "relaxed_positions_A": [[-2.05, 4.1, 7.91], [-4.1, 6.15, 9.51], [-4.1, 4.1, 10.73], [-2.05, 6.15, 10.73], [-2.05, 4.1, 11.95], [-4.1, 6.15, 13.46], [-2.05, 4.1, 15.47], [-4.1, 6.15, 16.96], [-4.1, 4.1, 18.15], [-2.05, 6.15, 18.15], [-2.05, 4.1, 19.33], [-4.1, 6.15, 20.82], [-2.05, 4.1, 22.84], [-4.1, 6.15, 24.33], [4.1, 12.3, 25.52], [-2.05, 6.16, 25.52], [-2.05, 4.11, 26.7], [-4.1, 6.12, 28.32], [-2.05, 8.21, 7.91], [-4.1, 10.25, 9.51], [-4.1, 8.21, 10.73], [-2.05, 10.26, 10.73], [-2.05, 8.21, 11.95], [-4.1, 10.26, 13.46], [-2.05, 8.2, 15.47], [-4.1, 10.26, 16.96], [-4.1, 8.2, 18.15], [-2.05, 10.26, 18.15], [-2.05, 8.2, 19.33], [-4.1, 10.26, 20.82], [-2.05, 8.2, 22.84], [-4.1, 10.25, 24.34], [-4.1, 8.19, 25.52], [-2.04, 10.26, 25.52], [-2.05, 8.21, 26.71], [-4.04, 10.2, 28.24], [-6.15, 8.21, 7.91], [0.0, 2.05, 9.51], [-8.2, 8.21, 10.73], [-6.15, 10.26, 10.73], [-6.15, 8.21, 11.95], [0.0, 2.05, 13.46], [-6.15, 8.2, 15.47], [0.0, 2.05, 16.96], [0.0, 0.0, 18.15], [2.05, 2.05, 18.15], [-6.15, 8.2, 19.33], [0.0, 2.05, 20.82], [-6.15, 8.2, 22.84], [0.0, 2.05, 24.33], [-8.2, 8.21, 25.52], [-6.15, 10.25, 25.52], [-6.15, 8.2, 26.71], [-0.02, 2.14, 28.22], [2.05, 4.1, 7.91], [0.0, 6.15, 9.51], [0.01, 4.1, 10.73], [2.06, 6.15, 10.73], [2.05, 4.1, 11.95], [0.0, 6.15, 13.46], [2.05, 4.1, 15.47], [0.0, 6.15, 16.96], [0.0, 4.1, 18.15], [2.05, 6.15, 18.15], [2.05, 4.1, 19.33], [0.0, 6.15, 20.82], [2.05, 4.1, 22.84], [-0.0, 6.16, 24.32], [-0.0, 4.11, 25.5], [2.04, 6.16, 25.5], [2.05, 4.11, 26.69], [0.01, 6.14, 28.36], [2.05, 8.21, 7.91], [0.0, 10.25, 9.51], [0.01, 8.21, 10.73], [2.06, 10.26, 10.73], [2.05, 8.21, 11.95], [0.0, 10.26, 13.46], [2.05, 8.2, 15.47], [0.0, 10.26, 16.96], [0.0, 8.2, 18.15], [2.05, 10.26, 18.15], [2.05, 8.2, 19.33], [0.0, 10.26, 20.82], [2.05, 8.2, 22.84], [0.0, 10.26, 24.33], [-0.0, 8.2, 25.52], [2.05, 10.26, 25.52], [2.04, 8.21, 26.69], [0.03, 10.25, 28.33], [2.05, 12.31, 7.91], [0.0, 14.36, 9.51], [0.01, 12.31, 10.73], [-6.15, 6.15, 10.73], [2.05, 12.31, 11.95], [0.0, 14.36, 13.46], [2.05, 12.31, 15.47], [0.0, 14.36, 16.96], [0.0, 12.31, 18.15], [2.05, 14.36, 18.15], [2.05, 12.31, 19.33], [0.0, 14.36, 20.82], [2.05, 12.31, 22.84], [-0.0, 14.36, 24.34], [0.0, 12.3, 25.52], [-6.15, 6.15, 25.52], [2.05, 12.31, 26.72], [-0.02, 14.37, 28.27], [-2.05, 12.31, 7.91], [4.11, 6.15, 9.51], [-4.1, 12.31, 10.73], [-2.05, 14.36, 10.73], [-2.05, 12.31, 11.95], [4.1, 6.15, 13.46], [-2.05, 12.31, 15.47], [4.1, 6.15, 16.96], [4.1, 4.1, 18.15], [6.15, 6.15, 18.15], [-2.05, 12.31, 19.33], [4.1, 6.15, 20.82], [-2.05, 12.31, 22.84], [4.1, 6.15, 24.33], [-4.1, 12.31, 25.52], [-2.06, 14.36, 25.52], [-2.04, 12.3, 26.71], [4.0, 6.19, 28.22], [6.15, 8.21, 7.91], [4.11, 10.25, 9.51], [4.11, 8.21, 10.73], [-2.05, 2.05, 10.73], [6.15, 8.21, 11.95], [4.1, 10.26, 13.46], [6.15, 8.2, 15.47], [4.1, 10.26, 16.96], [4.1, 8.2, 18.15], [-2.05, 2.05, 18.15], [6.15, 8.2, 19.33], [4.1, 10.26, 20.82], [6.15, 8.2, 22.84], [4.1, 10.26, 24.32], [4.1, 8.21, 25.51], [6.15, 10.26, 25.51], [6.15, 8.21, 26.69], [4.13, 10.23, 28.35], [-2.79, 6.06, 52.6], [-5.36, 5.88, 51.95], [-2.11, 2.64, 51.9], [-5.3, 8.57, 50.89], [-1.54, 4.81, 50.75], [-0.09, 0.62, 49.99], [-4.74, 5.27, 49.68], [0.33, 2.93, 49.0], [-4.61, 7.87, 48.64], [-7.24, 7.77, 47.99], [-1.72, 4.99, 46.99], [-1.83, 2.38, 46.34], [-5.1, 5.62, 46.07], [0.79, 2.48, 45.27], [-2.84, 6.1, 45.03], [-7.1, 7.65, 44.33], [-2.52, 3.06, 44.08], [-4.83, 8.12, 43.28], [0.09, 3.14, 43.01], [-0.0, 0.55, 42.37], [-2.74, 6.02, 41.31], [-5.38, 5.88, 40.68], [-2.09, 2.66, 40.4], [-5.26, 8.53, 39.61], [-1.62, 4.92, 39.35], [-0.1, 0.62, 38.65], [-4.68, 5.22, 38.41], [0.37, 2.89, 37.61], [-4.57, 7.87, 37.35], [-7.19, 7.73, 36.69], [-1.74, 5.03, 35.68], [-1.86, 2.38, 35.06], [-5.09, 5.63, 34.72], [0.76, 2.49, 34.04], [-2.81, 6.07, 33.69], [-6.95, 7.49, 33.04], [-2.54, 3.04, 32.8], [-4.81, 8.06, 31.81], [0.14, 3.1, 31.77], [0.01, 0.47, 31.18], [2.68, 11.53, 52.6], [0.11, 11.35, 51.95], [3.36, 8.11, 51.9], [0.16, 14.04, 50.89], [3.93, 10.28, 50.75], [5.38, 6.09, 49.99], [0.73, 10.74, 49.68], [5.8, 8.4, 49.0], [0.86, 13.34, 48.64], [-1.77, 13.24, 47.99], [3.75, 10.46, 46.99], [3.64, 7.85, 46.34], [0.37, 11.09, 46.07], [6.26, 7.95, 45.27], [2.63, 11.57, 45.03], [-1.63, 13.12, 44.33], [2.95, 8.53, 44.08], [0.64, 13.59, 43.28], [5.56, 8.61, 43.01], [5.47, 6.02, 42.37], [2.73, 11.49, 41.31], [0.09, 11.35, 40.68], [3.37, 8.13, 40.4], [0.21, 14.0, 39.61], [3.85, 10.39, 39.35], [5.37, 6.09, 38.65], [0.79, 10.69, 38.41], [5.84, 8.36, 37.61], [0.9, 13.34, 37.35], [-1.72, 13.2, 36.69], [3.71, 10.48, 35.7], [3.61, 7.85, 35.07], [0.36, 11.07, 34.73], [6.23, 7.97, 34.08], [2.66, 11.54, 33.69], [-1.49, 12.94, 33.06], [2.94, 8.53, 32.81], [0.71, 13.49, 31.94], [5.66, 8.53, 31.78], [5.53, 5.97, 31.2], [-0.06, 8.79, 52.6], [-2.62, 8.61, 51.95], [0.63, 5.38, 51.9], [-2.57, 11.31, 50.89], [1.2, 7.54, 50.75], [2.65, 3.35, 49.99], [-2.01, 8.01, 49.68], [3.07, 5.67, 49.0], [-1.88, 10.6, 48.64], [-4.51, 10.51, 47.99], [1.01, 7.73, 46.99], [0.9, 5.12, 46.34], [-2.36, 8.36, 46.07], [3.52, 5.21, 45.27], [-0.1, 8.83, 45.03], [-4.36, 10.39, 44.33], [0.22, 5.8, 44.08], [-2.1, 10.86, 43.28], [2.83, 5.88, 43.01], [2.73, 3.29, 42.37], [-0.01, 8.75, 41.31], [-2.65, 8.62, 40.68], [0.64, 5.4, 40.4], [-2.52, 11.27, 39.61], [1.11, 7.66, 39.35], [2.64, 3.35, 38.65], [-1.95, 7.96, 38.41], [3.1, 5.62, 37.61], [-1.83, 10.6, 37.35], [-4.45, 10.46, 36.69], [0.96, 7.73, 35.68], [0.89, 5.09, 35.05], [-2.4, 8.38, 34.7], [3.5, 5.23, 34.05], [-0.08, 8.8, 33.69], [-4.25, 10.23, 32.95], [0.23, 5.76, 32.77], [-2.07, 10.8, 31.83], [2.89, 5.84, 31.77], [2.69, 3.3, 31.11]], "largest_force_eV_per_A": 0.025}, "run_times": ["structure search with the learned potential PET-MAD and D3 (264 atoms): 550 s on 16 vCPUs (AMD EPYC).", "r²SCAN+rVV10 potentials and edges of a bulk crystal in our DFT code, 2 runs (6 to 20 atoms): 6 to 11 s each on 16 vCPUs (AMD EPYC).", "HSE06 band edges of a bulk crystal in our DFT code (6 atoms): 23 s on 16 vCPUs (AMD EPYC).", "HSE06 band edges of a bulk crystal in our DFT code (20 atoms): 18 s on 16 vCPUs (AMD EPYC).", "r²SCAN+rVV10 relaxation of a slab in our DFT code, 3 runs (120 to 264 atoms): 127 to 1,616 s each on 16 vCPUs (AMD EPYC).", "r²SCAN+rVV10 single point of a slab in our DFT code, 3 runs (120 to 264 atoms): 47 to 621 s each on 16 vCPUs (AMD EPYC, Intel Xeon)."]}